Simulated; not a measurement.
{"reaction": "Al(CH3CH(CH3)O)(CH3)2 + Si(OCH3)(OSiH3)3 → Al(OSi(OSiH3)3)(CH3)2 + CH3CH(CH3)OCH3", "site": "Si(OCH3)(OSiH3)3 stands for a methoxy group. The surface is silica.", "what": "Exchange. It breaks Al–O and C–O, and makes Al–O and C–O.", "abbreviations": {"CH3CH(CH3)O": "isopropoxide"}, "about": "In area-selective deposition, unwanted growth often starts at a few sites or flaws of the surface that should stay bare. This is one first reaction at such a site, of a precursor, a fragment of one, an inhibitor, a co-reactant or a by-product. The second reactant is a small molecule that stands for one site of a surface, and its other groups only cap the bonds that would go on into the solid. It's free in the gas, so it lacks the solid's stiffness, crowding and neighbouring sites, and a cap that bends round and binds can set a value or a trend. Each molecule is taken as a monomer, though some dimerise, as many of Al's do. The entropies and rates are those of two free molecules, so they don't give a chance of sticking to a surface. The reaction was listed by rule, so the same pair may react faster in another way, and its molecules may never have been made. A complex may be held by a cap, and needn't be the lowest. Formulas show which atoms were joined at the start, and no multiple bonds.", "method": {"program": "PySCF 2.15.1, in Gaussian basis sets with density fitting. Elements beyond Kr have scalar-relativistic core potentials, and lighter ones no relativity.", "search": "The learned potential OrbMol-v2 searched each molecule's shapes, conformers and spins. It sought the path from random guesses with the bonds half made, and by drawing the free molecules together, and followed each saddle down on both sides. Isomers of one complex are taken to interconvert freely.", "structures": "The lowest few forms of each molecule and the lowest path's saddles were relaxed in ωB97X-D3(BJ), in def2-TZVP with def2-SVP on C and H. So were that path's intermediates, and the reactants' complex and the deepest one where the potential binds them by over 34 kJ/mol, in one whole spin. That functional also gave the harmonic vibrations (by finite differences), the dipoles, the Mayer bond orders and the Hirshfeld charges, whose free atoms are spherical, spin-restricted Hartree–Fock ones.", "energies": "Single points on those structures in def2-TZVPD, with no counterpoise correction. ωB97M-V is the main method, and each molecule has the spin that is lowest in it. Open shells are unrestricted, and so is a singlet saddle, pair's complex or molecule with a partly filled d shell, where ωB97X-D3(BJ) finds that lower. Those states were tested for stability only in that functional, from which the others start. The d⁰ molecules of Cr, Ru and Os were tested too, unless a doubt says otherwise, but are taken as open shells only where all four functionals prefer that by 8 kJ/mol or more, since exact exchange favours it. Other singlet molecules are restricted and untested. r²SCAN has no exact exchange, and usually puts barriers too low. Spin–orbit coupling is left out, but for the levels of free O, OH and halogen atoms, which are from separate first-order PBE0 runs in our DFT code.", "thermal_terms": "Ideal gases at 1 bar, of rigid rotors with unscaled harmonic vibrations, each in one conformer. The entropy of modes under about 100 cm⁻¹ is damped by Grimme's formula. All the methods share these terms.", "rates": "Transition-state theory from the free reactants over each saddle, with Eckart's tunnelling. That is in series with their meeting, as hard spheres 5 Å across, and with the products' parting, by detailed balance with such a meeting (or for a single product, with its falling apart at kT/h). They're forward rates, in the limit of high pressure, with any complex in a steady state. An error of 10 kJ/mol changes one eightfold at 300 °C. The shared entropies' error can be tenfold too, and isn't in the spread."}, "known_errors": ["Against measurements on small molecules, ωB97M-V missed three of our five marks. Its reaction enthalpies are off by 7 kJ/mol on average (8%) in 27 cases with no transition metal, which passed, and by 20 (24%) in 14 with one, which missed. Its 16 rates of abstraction are off threefold on average, which passed. Its 12 other rates are off twentyfold, and their changes between like cases by 106%, which missed. The worst are its only two of transition metals: Ti(NMe2)4 with NH3 is ten million times too slow, for no known reason, and Fe(CO)4 with H2, which changes spin, 20,000 times too fast. Its 20 activation energies are off by 7 kJ/mol (42%), which missed. In that order CCSD(T), which lacks that Ti case, is off by 6%, 16%, elevenfold, eightfold and 21%. Four more cases have no calculated rate. Nearly all the rates are of silanes and germanes, and none is of Mo, W, Ru, Rh or Ir, nor of an exchange between centres, a silylation, an addition to an oxo or a transfer of O.", "In 47 random cases with a rate, most of them small, a separate search from other random starts gave one over ten times higher in 1 (2%), by 300,000 times, and over ten times lower in 2.", "DFT refines only the potential's lowest saddle for a stage, unless that fails. ", "No site's model was checked against a measurement on a surface. So a small difference between two sites may be chance."], "molecules": {"Al(CH3CH(CH3)O)(CH3)2": {"spin": "singlet", "reacting_bonds": ["Al–O 1.70 Å, order 1.14"], "charges_e": ["Al +0.61"], "dipole_D": 0.99, "symmetry_number": 1}, "Si(OCH3)(OSiH3)3": {"spin": "singlet", "reacting_bonds": ["C–O 1.42 Å, order 0.87"], "charges_e": ["C -0.02"], "dipole_D": 1.13, "symmetry_number": 1}, "Al(OSi(OSiH3)3)(CH3)2": {"spin": "singlet", "reacting_bonds": ["Al–O 1.73 Å, order 1.01"], "charges_e": ["Al +0.56"], "dipole_D": 1.75, "symmetry_number": 1}, "CH3CH(CH3)OCH3": {"spin": "singlet", "reacting_bonds": ["C–O 1.41 Å, order 0.94"], "charges_e": ["C -0.04"], "dipole_D": 1.34, "symmetry_number": 1}}, "reaction_enthalpy_at_298_K_kJ_mol": {"ωB97M-V": -44.5, "PW6B95-D3(BJ)": -51.4, "PBE0-D3(BJ)": -47.6, "r²SCAN-D4": -47.8, "range": "6.9 kJ/mol, 14% of their mean size", "signs": "agree"}, "of_which_zero_point_kJ_mol": 4.6, "reaction_entropy_at_298_K_J_mol_K": -48.8, "ωB97M-V_reaction_free_energy_at_1_bar_kJ_mol": {"100 °C": -27.6, "200 °C": -24.7, "300 °C": -22.0, "400 °C": -19.7}, "paths": [{"whole_spin": "singlet", "tries": 224, "path": "The lowest found. A lower one may exist.", "stages": [{"saddle_between": "the reactants' complex and the products' complex, by descents on the potential, whose saddle is like this one", "imaginary_mode_cm-1": "611i", "enthalpy_over_the_free_reactants_at_298_K_kJ_mol": {"ωB97M-V": 113.6, "PW6B95-D3(BJ)": 104.6, "PBE0-D3(BJ)": 115.9, "r²SCAN-D4": 91.0, "range": "24.9 kJ/mol, 23% of their mean size", "signs": "agree"}, "of_which_zero_point_kJ_mol": 2.4, "entropy_at_298_K_J_mol_K": -253.0, "parting": ["Al–O 1.82 Å, order 0.65", "C–O 2.10 Å, order 0.30"], "forming": ["Al–O 1.82 Å, order 0.67", "C–O 2.11 Å, order 0.34"], "charge_on_the_first_reactants_atoms_e": -0.08, "structure_Å": "Al 0.00 0.00 0.00; C 0.35 0.40 -1.89; H -0.54 0.26 -2.53; H 0.70 1.43 -2.03; H 1.14 -0.26 -2.30; C 1.44 0.15 1.33; H 1.13 -0.15 2.34; H 2.33 -0.45 1.07; H 1.79 1.20 1.41; C -1.51 -3.85 0.59; H -2.32 -3.59 1.28; H -1.94 -3.94 -0.42; H -1.10 -4.82 0.88; C -0.42 -2.78 0.59; H 0.03 -2.73 1.61; C 0.70 -3.11 -0.40; H 1.50 -2.36 -0.35; H 1.14 -4.09 -0.17; H 0.30 -3.12 -1.42; O -0.97 -1.51 0.28; C -2.03 -0.69 1.91; H -1.30 -1.32 2.42; H -2.23 0.26 2.42; H -2.89 -1.18 1.48; O -1.48 0.86 0.60; Si -2.74 1.35 -0.30; O -4.01 1.51 0.71; Si -5.63 1.58 0.45; H -5.96 2.67 -0.50; H -6.29 1.84 1.75; H -6.12 0.29 -0.11; O -3.13 0.27 -1.46; Si -3.49 -1.30 -1.73; H -4.64 -1.34 -2.67; H -3.90 -1.97 -0.47; H -2.34 -2.01 -2.34; O -2.43 2.76 -1.02; Si -1.93 3.38 -2.45; H -0.52 3.82 -2.34; H -2.78 4.56 -2.76; H -2.06 2.38 -3.54"}], "lowest_complexes_found": [{"what": "the products' complex", "enthalpy_over_the_free_reactants_at_298_K_kJ_mol": {"ωB97M-V": -148.6, "PW6B95-D3(BJ)": -149.6, "PBE0-D3(BJ)": -144.3, "r²SCAN-D4": -147.4, "range": "5.3 kJ/mol, 4% of their mean size", "signs": "agree"}, "entropy_at_298_K_J_mol_K": -241.8, "parting": ["Al–O 1.96 Å, order 0.46", "C–O 3.63 Å, order 0.00"], "forming": ["Al–O 1.76 Å, order 0.93", "C–O 1.43 Å, order 0.85"], "charge_on_the_first_reactants_atoms_e": 0.18}, {"what": "the reactants' complex", "enthalpy_over_the_free_reactants_at_298_K_kJ_mol": {"ωB97M-V": -104.4, "PW6B95-D3(BJ)": -109.2, "PBE0-D3(BJ)": -96.2, "r²SCAN-D4": -97.0, "range": "13.0 kJ/mol, 13% of their mean size", "signs": "agree"}, "entropy_at_298_K_J_mol_K": -262.9, "parting": ["Al–O 1.77 Å, order 0.84", "C–O 1.44 Å, order 0.82"], "forming": ["Al–O 1.96 Å, order 0.45", "C–O 3.90 Å, order 0.00"], "charge_on_the_first_reactants_atoms_e": -0.18}]}], "rates": {"°C": [100, 200, 300, 400], "log10_rate_constant_cm3_per_molecule_and_s": {"ωB97M-V": [-35.3, -31.6, -29.2, -27.4], "PW6B95-D3(BJ)": [-34.0, -30.6, -28.4, -26.7], "PBE0-D3(BJ)": [-35.6, -31.9, -29.4, -27.6], "r²SCAN-D4": [-32.1, -29.1, -27.1, -25.6], "range": [3.5, 2.8, 2.3, 2.0]}, "ωB97M-V_log10_chance_per_collision": [-25.7, -22.1, -19.7, -17.9], "ωB97M-V_limited_at_300_°C_by": "a saddle", "ωB97M-V_tunnelling_factor_at_the_highest_saddle": [1.3, 1.2, 1.1, 1.1]}, "doubts": ["Some of these results are doubtful; see the notes after them."], "notes_on_the_results": {"doubts": ["In the product the new group has bent back and binds the metal again (Al–H 2.10 Å, order 0.17), which lowers its enthalpy and entropy. A surface may not allow that, unless it's by a neighbouring group of the site itself."]}, "run_times": ["search over shapes, conformers and spins, with the learned potential OrbMol-v2, 3 runs (15 to 21 atoms): 27 to 102 s each on 4 vCPUs (AMD EPYC, Intel Xeon).", "ωB97X-D3(BJ) relaxations and vibrations, and single points in four functionals, in PySCF (20 atoms): 726 s on 8 vCPUs (AMD EPYC).", "ωB97X-D3(BJ) relaxations and vibrations, and single points in four functionals, in PySCF, 2 runs (21 to 26 atoms): 1,387 to 4,273 s each on 16 vCPUs (AMD EPYC).", "search over shapes, conformers and spins, with the learned potential OrbMol-v2 (26 atoms): 172 s on 16 vCPUs (AMD EPYC).", "ωB97X-D3(BJ) relaxations and vibrations, and single points in four functionals, in PySCF (15 atoms): 298 s on 4 vCPUs (Intel Xeon).", "search for a reaction's path, with the learned potential OrbMol-v2, 2 runs (41 atoms): 3,355 to 3,416 s each on 16 vCPUs (AMD EPYC).", "ωB97X-D3(BJ) saddle search and vibrations, and single points in four functionals, in PySCF (41 atoms): 8,833 s on 32 vCPUs (AMD EPYC).", "ωB97X-D3(BJ) relaxation of a complex, its vibrations, and single points in four functionals, in PySCF, 2 runs (41 atoms): 7,272 to 11,576 s each on 32 vCPUs (AMD EPYC, Intel Xeon)."]}